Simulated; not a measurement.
{"material": "R-3m RbTbSe₂(10-14) on F-43m NbRuSb(110)", "family": "junctions of semiconductors and insulators", "design": {"substrate": "NbRuSb", "film": "RbTbSe2", "fit": 1}, "method": "One abrupt interface between two stoichiometric slabs in vacuum, at 0 K, with the film strained to the substrate. Indices are on the axes of each space group's standard setting. Each crystal was relaxed beforehand in r²SCAN+rVV10 in VASP. The learned potential PET-MAD ranked its faces and endings, and with D3 chose the arrangement, and but for magnetic metals and some other magnets set the film's thinning and inner displacements and each slab's far face, which DFT holds as they are. r²SCAN+rVV10 in our DFT code (PAW, 480 eV, dipole correction) relaxed up to 6 Å on each side of the interface, and the same atoms of each slab alone, for up to three pairs of endings. The values are those of the pair with the highest work of separation less the cost of its two cuts, which is the potential's less what the bare slabs gain in DFT. Band edges are those of the unstrained bulk crystals in HSE06, plus any spin–orbit shift from r²SCAN in VASP, lined up by the atoms' potentials in each slab's middle, and followed to the interface along any field there.", "check_against_measurements": {"summary": "The valence offsets were compared with published measurements on 103 pairs, whatever face was measured, and the conduction offsets on 40, many of them derived from measured gaps. They were 0.91 and 0.93 eV off (root mean square). Half of the valence offsets were within 0.38 eV, but 19 missed by over 1 eV, and the worst by 3.9 eV. Sorted afterwards, those with a face that is said to be made neutral by a partly filled plane, or with a warning of a field, did no better than predicting no change, and those with a gap of over 6 eV were about 1.2 eV off. The work and the dipole are unchecked. About a fifth of the library was added after this comparison: most of its magnets, ordered alloys and semimetals, every crystal of over 24 atoms, and those with Pr, Nd or a noble gas.", "properties": {"valence offset": {"bar": "missed, with a mean error in a change of 0.92 eV, against a bar of 0.35 and 1.76 for predicting no change", "least_change_taken_as_resolved": "0.95 eV"}, "conduction offset": {"bar": "missed, with a mean error in a change of 0.70 eV, against a bar of 0.35 and 1.42 for predicting no change", "least_change_taken_as_resolved": "0.95 eV"}}}, "known_limit": "Where our DFT code holds a lanthanide's 4f shell in the core, it uses pslibrary's PAW files with an added f projector. That projector was set by agreement with VASP, so a repeat in VASP isn't wholly independent. Our DFT code often warns that a k-mesh, which is shifted off Γ, lacks the crystal's symmetry. For 107 bulk crystals with that warning, the HSE06 gaps were within 0.1 eV of VASP's. Its effect on the slabs is untested.", "warnings": ["The 4f electrons of Tb are held in the core, as for a trivalent atom, by pslibrary's PAW files with an added f projector that was set by agreement with VASP.", "Nothing tests how far the two crystals would react in time, or whether this interface could be grown. Other faces, endings or oxygen contents can give very different values."], "caution": "Some of these results are doubtful; see the notes after them.", "substrate": {"formula": "NbRuSb", "space_group": "F-43m", "lattice_lengths_A": [6.15, 6.15, 6.15], "face": "(110)", "cells_in_the_ending": 1, "outer_planes_before_relaxing": "NbRuSb, NbRuSb at 2.2 Å", "on_the_relaxed_bare_face": "each element's outermost atom lies at a depth of 0.0 Å for Sb, 0.4 Å for Ru and 0.4 Å for Nb", "hse06_gap_eV": 0.99, "r2scan_rvv10_gap_without_spin_orbit_coupling_eV": 0.56, "spin_orbit_coupling_included": true, "bare_ionisation_energy_eV": 4.67, "bare_electron_affinity_eV": 3.68}, "film": {"formula": "RbTbSe2", "space_group": "R-3m", "lattice_lengths_A": [4.215, 4.215, 23.7], "face": "(10-14)", "cells_in_the_ending": 1, "outer_planes_before_relaxing": "RbTbSe, Se at 0.4 Å", "on_the_relaxed_bare_face": "each element's outermost atom lies at a depth of 0.0 Å for Rb, 0.0 Å for Se and 0.5 Å for Tb", "note": "The lattice lengths are the unstrained crystal's, and the bare levels the strained film's.", "hse06_gap_eV": 2.54, "r2scan_rvv10_gap_without_spin_orbit_coupling_eV": 2.22, "spin_orbit_coupling_included": true, "bare_ionisation_energy_eV": 4.9, "bare_electron_affinity_eV": 2.36}, "fit": "2 cells of RbTbSe₂(10-14) on 3 of NbRuSb(110), with [1-210] along [1-10], in 80.2 Å² and 147 atoms; the film is strained by +3.2% and −0.6% in the plane and −0.2% along its normal", "values": {"valence_offset_eV": -1.26, "conduction_offset_eV": 0.28, "work_of_separation_J_per_m2": 0.98, "shortest_distance_across_A": 2.61, "interface_dipole_eV": -1.04, "alignment": "straddling (type I), with the lower conduction edge in NbRuSb and the higher valence edge in NbRuSb"}, "standard_errors": {}, "definitions": {"valence_offset_eV": "The film's valence edge less the substrate's.", "conduction_offset_eV": "The film's conduction edge less the substrate's.", "work_of_separation_J_per_m2": "The energy to part the interface into two relaxed slabs, with the film still strained.", "shortest_distance_across_A": "The shortest distance between an atom of the substrate and one of the film.", "interface_dipole_eV": "How far joining raises the film's levels against the substrate's, from where a common vacuum level puts them."}, "search": ["the learned potential PET-MAD, with D3's dispersion, relaxed 32 placings, and has a work of separation of 1.09 J/m² for this one", "NbRuSb ends, before relaxing and in one cell of its face, in NbRuSb, NbRuSb at 2.2 Å", "RbTbSe₂ ends, before relaxing and in one cell of its face, in RbTbSe, Se at 0.4 Å", "the potential has no spin, and was given Y in place of Tb"], "other_endings": [], "bonding": "shortest distance across 2.61 Å (Se–Nb, the film's atom first); contacts within 1.17 times their covalent radii and 0.7 Å of both atoms' shortest: Se–Nb 3.7 per nm² at 2.61–2.84 Å, Se–Ru 1.2 per nm² at 2.80 Å, Tb–Ru 2.5 per nm² at 2.97–3.22 Å, Tb–Sb 2.5 per nm² at 3.16–3.55 Å, Rb–Ru 1.2 per nm² at 3.24 Å, Rb–Sb 3.7 per nm² at 3.65–3.93 Å", "structure": {"cell_A": [[4.349, 0.0, 0.0], [0.0, 18.45, 0.0], [0.0, 0.0, 53.76]], "symbols": "Nb Ru Sb Nb Ru Sb Nb Ru Sb Nb Ru Sb Nb Ru Sb Nb Ru Sb Nb Ru Sb Nb Ru Sb Nb Ru Sb Nb Ru Sb Nb Ru Sb Nb Ru Sb Nb Ru Sb Nb Ru Sb Nb Ru Sb Nb Ru Sb Nb Ru Sb Nb Ru Sb Nb Ru Sb Nb Ru Sb Nb Ru Sb Nb Ru Sb Nb Ru Sb Nb Ru Sb Nb Ru Sb Nb Ru Sb Nb Ru Sb Nb Ru Sb Nb Ru Sb Nb Ru Sb Nb Ru Sb Nb Ru Sb Nb Ru Sb Se Rb Tb Se Se Rb Tb Se Se Rb Tb Se Se Rb Tb Se Se Rb Tb Se Se Rb Tb Se Se Rb Tb Se Se Rb Tb Se Se Rb Tb Se Se Rb Tb Se Se Rb Tb Se Se Rb Tb Se", "substrate_atoms": 99, "positions_from_the_learned_potential_A": [[4.35, 0.06, 6.99], [2.18, 1.54, 7.01], [4.35, 3.19, 6.7], [2.17, 3.06, 8.96], [0.0, 4.67, 9.01], [2.17, 18.44, 9.08], [0.0, 0.01, 11.22], [2.17, 1.54, 11.22], [4.35, 3.08, 11.17], [2.17, 3.07, 13.36], [0.0, 4.61, 13.36], [2.17, 0.0, 13.36], [0.0, 0.0, 15.54], [2.17, 1.54, 15.54], [0.0, 3.07, 15.54], [2.17, 3.07, 17.71], [0.0, 4.61, 17.71], [2.17, 0.0, 17.71], [0.0, 0.0, 19.89], [2.17, 1.54, 19.89], [0.0, 3.07, 19.89], [2.17, 3.07, 22.06], [0.0, 4.61, 22.06], [2.17, 0.0, 22.06], [4.34, 0.01, 24.22], [2.16, 1.54, 24.21], [4.34, 3.07, 24.22], [2.15, 3.06, 26.39], [4.33, 4.61, 26.36], [2.15, 0.02, 26.38], [4.28, 0.13, 28.5], [2.11, 1.53, 28.56], [4.26, 3.2, 28.59], [4.35, 6.2, 6.99], [2.18, 7.69, 7.01], [4.35, 9.34, 6.7], [2.17, 9.21, 8.96], [0.0, 10.82, 9.01], [2.17, 6.14, 9.08], [0.0, 6.16, 11.22], [2.17, 7.69, 11.22], [4.35, 9.23, 11.17], [2.17, 9.22, 13.36], [0.0, 10.76, 13.36], [2.17, 6.15, 13.36], [0.0, 6.15, 15.54], [2.17, 7.69, 15.54], [0.0, 9.22, 15.54], [2.17, 9.22, 17.71], [0.0, 10.76, 17.71], [2.17, 6.15, 17.71], [0.0, 6.15, 19.89], [2.17, 7.69, 19.89], [0.0, 9.22, 19.89], [2.17, 9.22, 22.06], [0.0, 10.76, 22.06], [2.17, 6.15, 22.06], [4.35, 6.15, 24.21], [2.18, 7.69, 24.22], [0.0, 9.23, 24.24], [2.19, 9.19, 26.4], [0.03, 10.76, 26.44], [2.16, 6.07, 26.34], [0.01, 6.14, 28.59], [2.19, 7.54, 28.42], [0.02, 9.05, 28.49], [4.35, 12.35, 6.99], [2.18, 13.84, 7.01], [4.35, 15.49, 6.7], [2.17, 15.36, 8.96], [0.0, 16.97, 9.01], [2.17, 12.29, 9.08], [0.0, 12.31, 11.22], [2.17, 13.84, 11.22], [4.35, 15.38, 11.17], [2.17, 15.37, 13.36], [0.0, 16.91, 13.36], [2.17, 12.3, 13.36], [0.0, 12.3, 15.54], [2.17, 13.84, 15.54], [0.0, 15.37, 15.54], [2.17, 15.37, 17.71], [0.0, 16.91, 17.71], [2.17, 12.3, 17.71], [0.0, 12.3, 19.89], [2.17, 13.84, 19.89], [0.0, 15.37, 19.89], [2.17, 15.37, 22.06], [0.0, 16.91, 22.06], [2.17, 12.3, 22.06], [0.01, 12.3, 24.24], [2.18, 13.83, 24.23], [0.01, 15.37, 24.24], [2.19, 15.42, 26.42], [4.33, 16.97, 26.37], [2.21, 12.28, 26.39], [0.06, 12.42, 28.53], [2.23, 13.82, 28.47], [0.05, 15.5, 28.63], [2.32, 5.6, 47.06], [0.15, 17.59, 47.06], [0.14, 3.83, 46.59], [2.32, 1.84, 46.62], [0.15, 3.74, 43.85], [2.32, 6.46, 43.76], [2.32, 1.76, 43.75], [0.15, 18.31, 43.54], [2.32, 1.86, 40.86], [0.15, 4.54, 40.64], [0.15, 18.37, 40.64], [2.33, 7.22, 40.42], [0.15, 18.4, 37.76], [2.32, 2.64, 37.54], [2.32, 7.25, 37.54], [0.15, 5.32, 37.32], [2.31, 7.32, 34.64], [0.14, 0.73, 34.24], [0.13, 5.4, 34.36], [2.31, 3.51, 33.91], [0.06, 5.65, 31.38], [2.24, 8.41, 31.5], [2.18, 3.74, 30.95], [1.01, 1.18, 30.89], [2.32, 14.82, 47.06], [0.15, 8.36, 47.06], [0.14, 13.05, 46.59], [2.32, 11.07, 46.62], [0.15, 12.97, 43.85], [2.32, 15.68, 43.76], [2.32, 10.99, 43.75], [0.15, 9.09, 43.54], [2.32, 11.08, 40.86], [0.15, 13.76, 40.64], [0.15, 9.15, 40.64], [2.33, 16.44, 40.42], [0.15, 9.18, 37.76], [2.32, 11.86, 37.54], [2.32, 16.47, 37.54], [0.15, 14.54, 37.32], [2.33, 16.52, 34.71], [0.15, 10.01, 34.42], [0.16, 14.55, 34.57], [2.33, 12.58, 34.24], [0.19, 14.72, 31.88], [2.46, 16.95, 31.28], [2.32, 13.05, 31.36], [0.13, 11.17, 30.85]], "relaxed_positions_A": [[4.35, 0.06, 6.99], [2.18, 1.54, 7.01], [4.35, 3.19, 6.7], [2.17, 3.06, 8.96], [0.0, 4.67, 9.01], [2.17, 18.44, 9.08], [0.0, 0.01, 11.22], [2.17, 1.54, 11.22], [4.35, 3.08, 11.17], [2.17, 3.07, 13.36], [0.0, 4.61, 13.36], [2.17, 0.0, 13.36], [0.0, 0.0, 15.54], [2.17, 1.54, 15.54], [0.0, 3.07, 15.54], [2.17, 3.07, 17.71], [0.0, 4.61, 17.71], [2.17, 0.0, 17.71], [0.0, 0.0, 19.89], [2.17, 1.54, 19.89], [0.0, 3.07, 19.89], [2.17, 3.07, 22.06], [0.0, 4.61, 22.06], [2.17, 0.0, 22.06], [4.33, 0.0, 24.22], [2.16, 1.53, 24.22], [4.33, 3.06, 24.2], [2.13, 3.05, 26.39], [4.34, 4.59, 26.33], [2.14, 0.02, 26.4], [4.26, 0.12, 28.52], [2.04, 1.54, 28.55], [4.23, 3.19, 28.54], [4.35, 6.2, 6.99], [2.18, 7.69, 7.01], [4.35, 9.34, 6.7], [2.17, 9.21, 8.96], [0.0, 10.82, 9.01], [2.17, 6.14, 9.08], [0.0, 6.16, 11.22], [2.17, 7.69, 11.22], [4.35, 9.23, 11.17], [2.17, 9.22, 13.36], [0.0, 10.76, 13.36], [2.17, 6.15, 13.36], [0.0, 6.15, 15.54], [2.17, 7.69, 15.54], [0.0, 9.22, 15.54], [2.17, 9.22, 17.71], [0.0, 10.76, 17.71], [2.17, 6.15, 17.71], [0.0, 6.15, 19.89], [2.17, 7.69, 19.89], [0.0, 9.22, 19.89], [2.17, 9.22, 22.06], [0.0, 10.76, 22.06], [2.17, 6.15, 22.06], [4.35, 6.15, 24.23], [2.18, 7.71, 24.23], [0.01, 9.24, 24.24], [2.21, 9.18, 26.44], [0.03, 10.72, 26.48], [2.16, 6.06, 26.34], [0.03, 6.1, 28.73], [2.22, 7.51, 28.43], [0.04, 9.02, 28.48], [4.35, 12.35, 6.99], [2.18, 13.84, 7.01], [4.35, 15.49, 6.7], [2.17, 15.36, 8.96], [0.0, 16.97, 9.01], [2.17, 12.29, 9.08], [0.0, 12.31, 11.22], [2.17, 13.84, 11.22], [4.35, 15.38, 11.17], [2.17, 15.37, 13.36], [0.0, 16.91, 13.36], [2.17, 12.3, 13.36], [0.0, 12.3, 15.54], [2.17, 13.84, 15.54], [0.0, 15.37, 15.54], [2.17, 15.37, 17.71], [0.0, 16.91, 17.71], [2.17, 12.3, 17.71], [0.0, 12.3, 19.89], [2.17, 13.84, 19.89], [0.0, 15.37, 19.89], [2.17, 15.37, 22.06], [0.0, 16.91, 22.06], [2.17, 12.3, 22.06], [0.01, 12.3, 24.25], [2.18, 13.82, 24.24], [0.0, 15.38, 24.25], [2.18, 15.41, 26.45], [4.32, 16.97, 26.39], [2.21, 12.26, 26.39], [0.07, 12.44, 28.54], [2.24, 13.83, 28.48], [0.05, 15.54, 28.66], [2.35, 5.56, 47.1], [0.18, 17.55, 47.1], [0.18, 3.79, 46.63], [2.35, 1.81, 46.66], [0.18, 3.71, 43.89], [2.36, 6.42, 43.8], [2.35, 1.72, 43.79], [0.18, 18.28, 43.58], [2.35, 1.82, 40.9], [0.18, 4.5, 40.68], [0.18, 18.34, 40.68], [2.36, 7.18, 40.46], [0.18, 18.37, 37.8], [2.35, 2.6, 37.58], [2.35, 7.21, 37.58], [0.18, 5.28, 37.36], [2.36, 7.29, 34.69], [0.17, 0.69, 34.35], [0.18, 5.35, 34.41], [2.37, 3.46, 34.02], [0.2, 5.59, 31.42], [2.29, 8.38, 31.55], [2.36, 3.53, 31.06], [0.74, 1.22, 31.01], [2.35, 14.78, 47.1], [0.18, 8.33, 47.1], [0.18, 13.01, 46.63], [2.35, 11.03, 46.66], [0.18, 12.93, 43.89], [2.36, 15.64, 43.8], [2.35, 10.95, 43.79], [0.18, 9.05, 43.58], [2.35, 11.05, 40.9], [0.18, 13.73, 40.68], [0.18, 9.11, 40.68], [2.36, 16.41, 40.46], [0.18, 9.14, 37.8], [2.35, 11.82, 37.58], [2.35, 16.43, 37.58], [0.18, 14.5, 37.36], [2.35, 16.49, 34.75], [0.17, 9.98, 34.46], [0.18, 14.52, 34.59], [2.35, 12.55, 34.24], [0.19, 14.76, 31.88], [2.46, 17.08, 31.35], [2.33, 13.08, 31.35], [0.14, 11.14, 30.8]], "largest_force_eV_per_A": 0.062}, "notes_on_the_results": {"warnings": ["Alone, the slab of NbRuSb has states deep in its gap, as a face that isn't fully reconstructed does. Its bare levels, the dipole and the work may therefore be far from a real surface's, and so may the line-up where the crystals hardly bond.", "The joined cell has next to no gap in r²SCAN, so the offsets depend on how the states there are filled."]}, "run_times": ["structure search with the learned potential PET-MAD and D3 (147 atoms): 157 s on 16 vCPUs (AMD EPYC).", "r²SCAN+rVV10 potentials and edges of a bulk crystal in our DFT code, 2 runs (3 to 4 atoms): 6 to 7 s each on 16 vCPUs (AMD EPYC, Intel Xeon).", "HSE06 band edges of a bulk crystal in our DFT code (3 atoms): 9 s on 16 vCPUs (AMD EPYC).", "HSE06 band edges of a bulk crystal in our DFT code (4 atoms): 34 s on 16 vCPUs (AMD EPYC).", "r²SCAN+rVV10 relaxation of a slab in our DFT code, 3 runs (48 to 147 atoms): 83 to 1,556 s each on 16 vCPUs (Intel Xeon).", "r²SCAN+rVV10 single point of a slab in our DFT code, 3 runs (48 to 147 atoms): 76 to 405 s each on 16 vCPUs (Intel Xeon)."]}